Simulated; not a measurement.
{"title": "Al dissolved in Ta₅N₆", "series": ["Al in conducting nitrides, between the sites", "Al in conducting nitrides, on a metal's site", "Al in conducting nitrides, on a non-metal's site", "Guests in Ta₅N₆, between the sites", "Guests in Ta₅N₆, on the N site", "Guests in Ta₅N₆, on the Ta site"], "method": "Plane-wave PAW DFT in our DFT code, in a neutral periodic cell of the ideal crystal, of fixed size, at 0 K, with no zero-point energy or spin–orbit coupling. The learned potentials PET-MAD-S 1.6 and PET-OMat-S 1.0 proposed starting structures, and give none of the values. r²SCAN relaxed them with quicker settings: a 2×2×1 k-mesh, a smearing of 0.2 eV, coarser grids, larger cores for a host's late metals, and plane waves that fade out around 390 eV. r²SCAN's energies are single points at those structures, on a 7×7×3 mesh (interpolated from a coarser one) with that cutoff at 510 eV and a search for lower electronic and magnetic states, and are extrapolated from a smearing of 0.1 eV to none. PBEsol, RPBE and optB86b-vdW gave single points on the coarse mesh, with spin only where r²SCAN has moments and with those structures stretched to each one's own lattice, and take r²SCAN's correction for the mesh. Tantalum has 13 valence electrons.", "definitions": "A solution energy is that of putting one guest atom in the crystal, and is positive where that costs energy. The guest comes from face-centred cubic Al. A removed host atom joins its own pure element (body-centred cubic Ta; N₂ gas), so energies for different sites aren't for one equilibrium. A relaxation volume is by how much the defect would swell the crystal at a fixed shape (which the bulk modulus also assumes), from the cell's pressure. The strain energy is roughly what that swelling would take off the solution energy, and hasn't been taken off.", "known_errors": "These solution energies haven't been checked against measurements. In tests, a final mesh 1.6 times as dense moved 9 solution energies by 0.03 eV on average (0.9% of their size, and 0.06 eV at most). Cells of twice the size moved 15 solution energies by 0.05 eV on average (1.4% of their size, and 0.19 eV at most). VASP in our DFT code's place moved 9 solution energies by 0.01 eV on average (0.3% of their size, and 0.03 eV at most).", "host": {"name": "Ta₅N₆", "structure": "Nb₅N₆ type, with ordered metal vacancies", "space_group": "P6_3/mcm (193)", "r²SCAN lattice constants, Å": [5.186, 5.186, 10.42], "r²SCAN bulk modulus, GPa": 306, "supercell": "176 sites, at least 10.37 Å from their images", "formation energy, eV per atom": {"r²SCAN": -1.3, "PBEsol": -1.31, "RPBE": -0.93, "optB86b-vdW": -1.3}, "r²SCAN mean Bader charges, e": {"Ta": 2.05, "N": -1.71}}, "sites": {"on the Ta site": {"solution energy, eV": {"against pure Ta": {"r²SCAN": -0.81, "PBEsol": -0.41, "RPBE": -0.59, "optB86b-vdW": -0.57}}, "agreement": "r²SCAN, PBEsol, RPBE and optB86b-vdW put it from -0.81 to -0.41 eV, a spread of 49% of r²SCAN's value.", "in r²SCAN": {"guest's nearest atoms' distances, Å": {"N": [2.05, 2.05, 2.05, 2.05, 2.05, 2.05]}, "guest's Bader charge, e": 2.55, "guest's Bader volume, Å³": 3.4, "guest's moment, μB": 0.0, "relaxation volume, Å³": -4.1, "those distances in the perfect crystal, Å": {"N": [2.13, 2.13, 2.13, 2.13, 2.13, 2.13]}, "guest's distance from the site, Å": 0.0, "largest move of a host atom, Å": 0.08, "strain energy of the fixed cell, eV": 0.01, "atoms around the guest (x y z from it, Å)": "N -1.64 0.05 -1.23; N -0.87 1.40 1.23; N 0.78 -1.45 -1.23; N -0.77 -1.45 1.23; N 0.87 1.39 -1.23; N 1.64 0.05 1.23; Ta 0.00 -2.93 0.00; Ta 2.54 1.46 0.00; Ta -2.53 1.46 0.00; Ta -0.83 1.54 -2.59; Ta -0.92 -1.49 -2.59; Ta -1.75 -0.05 2.59; Ta 1.75 -0.05 -2.59; Ta 0.83 1.54 2.59; Ta 0.92 -1.49 2.59", "each Wyckoff site's energy over the lowest, with the quicker settings, eV": [["4d", 0.0], ["6g", 2.65]]}}, "on the N site": {"solution energy, eV": {"against pure N": {"r²SCAN": 2.88, "PBEsol": 2.95, "RPBE": 2.55, "optB86b-vdW": 2.88}}, "agreement": "r²SCAN, PBEsol, RPBE and optB86b-vdW put it from 2.55 to 2.95 eV, a spread of 14% of r²SCAN's value.", "in r²SCAN": {"guest's nearest atoms' distances, Å": {"N": [2.06, 2.06, 2.08, 2.08, 2.12]}, "guest's Bader charge, e": 2.19, "guest's Bader volume, Å³": 5.0, "guest's moment, μB": 0.0, "relaxation volume, Å³": 1.7, "those distances in the perfect crystal, Å": {"Ta": [2.13, 2.13, 2.18, 2.18, 2.19], "N": [2.68]}, "guest's distance from the site, Å": 2.11, "largest move of a host atom, Å": 0.21, "strain energy of the fixed cell, eV": 0.0, "atoms around the guest (x y z from it, Å)": "N -0.90 1.46 1.14; N -0.91 -1.46 1.14; N 0.78 1.46 -1.25; N 0.78 -1.47 -1.25; N -1.72 0.00 -1.23; Ta 2.52 -1.36 0.11; Ta 2.52 1.36 0.10; Ta 0.78 -1.49 2.62; Ta 0.78 1.49 2.62; Ta -1.75 0.00 2.59; Ta -2.73 1.56 -0.05; Ta -2.73 -1.57 -0.05; Ta -0.04 3.15 -0.03; Ta -0.04 -3.16 -0.04; Ta 1.66 0.00 -2.69; Ta -0.88 1.47 -2.68; Ta -0.88 -1.47 -2.68"}}, "added, as an interstitial": {"solution energy, eV": {"r²SCAN": 0.84, "PBEsol": 0.61, "RPBE": 1.14, "optB86b-vdW": 0.56}, "agreement": "r²SCAN, PBEsol, RPBE and optB86b-vdW put it from 0.56 to 1.14 eV, a spread of 69% of r²SCAN's value.", "in r²SCAN": {"form": "The guest lies off the sites, 2.18 Å from the nearest.", "guest's nearest atoms' distances, Å": {"N": [2.04, 2.04, 2.04, 2.04, 2.05, 2.05]}, "guest's Bader charge, e": 2.52, "guest's Bader volume, Å³": 3.4, "guest's moment, μB": 0.0, "relaxation volume, Å³": 2.7, "atoms around the guest (x y z from it, Å)": "N -1.66 0.00 -1.18; N 1.66 0.00 1.18; N 0.83 -1.44 -1.18; N -0.83 1.44 1.18; N -0.83 -1.44 1.19; N 0.83 1.45 -1.19; Ta 0.00 3.12 0.00; Ta 0.00 -3.12 0.00; Ta 2.71 1.56 0.00; Ta -2.71 -1.56 0.00; Ta -1.69 0.01 2.64; Ta 1.69 -0.01 -2.64; Ta 0.85 -1.46 2.64; Ta -0.85 1.46 -2.64; Ta -0.85 -1.47 -2.64; Ta 0.85 1.47 2.64; Ta 2.73 -1.57 0.00; Ta -2.73 1.58 0.00", "strain energy of the fixed cell, eV": 0.0}}}, "notes_on_the_results": {"doubts": ["In r²SCAN this ideal crystal would gain by forming vacancies at any chemical potentials, so a real one probably differs from it, and nothing is given for an equilibrium."]}, "run_times": ["r²SCAN relaxation of the perfect supercell, in our DFT code (176 atoms): 78 s on 16 vCPUs (AMD EPYC).", "r²SCAN single points at the full cutoff, on the fine mesh with a search for lower electronic states, and on the coarse mesh, in our DFT code, 7 runs (176 to 177 atoms): 569 to 1,578 s each on 32 vCPUs (AMD EPYC, Intel Xeon).", "single points in PBEsol, RPBE, optB86b-vdW, in our DFT code, 4 runs (176 to 177 atoms): 136 to 933 s each on 8 vCPUs (AMD EPYC, Intel Xeon).", "relaxations of a reference crystal or molecule in each functional, in our DFT code, 8 runs (1 to 22 atoms): 5 to 45 s each on 8 vCPUs (AMD EPYC, Intel Xeon).", "a search for single sites' forms with the learned potential PET-MAD-S 1.6, which only proposes structures, 2 runs (176 atoms): 204 to 241 s each on 4 vCPUs (AMD EPYC).", "r²SCAN relaxations of one site, in our DFT code, 2 runs (176 atoms): 220 to 280 s each on 8 vCPUs (AMD EPYC).", "a search for forms and paths with the learned potential PET-MAD-S 1.6, which only proposes structures (177 atoms): 7,898 s on 8 vCPUs (AMD EPYC).", "a stretch of the search for the lowest path, which is many r²SCAN relaxations and elastic bands, in our DFT code, 13 runs (177 atoms): 5 to 6,987 s each on 16 vCPUs (AMD EPYC, Intel Xeon, Intel Xeon 6975P-C).", "a search for forms and paths with the learned potential PET-OMat-S 1.0, which only proposes structures (177 atoms): 11,115 s on 8 vCPUs (AMD EPYC).", "single points in HSE06, in our DFT code (177 atoms): 59 s on one H100."]}